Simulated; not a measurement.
{"material": "R3m GeTe(11-20) on Aea2 Si₂CN₄(100)", "family": "junctions of semiconductors and insulators", "design": {"substrate": "Si2CN4", "film": "GeTe", "fit": 1}, "method": "One abrupt interface between two stoichiometric slabs in vacuum, at 0 K, with the film strained to the substrate. Indices are on the axes of each space group's standard setting. Each crystal was relaxed beforehand in r²SCAN+rVV10 in VASP. The learned potential PET-MAD ranked its faces and endings, and with D3 chose the arrangement, and but for magnetic metals and some other magnets set the film's thinning and inner displacements and each slab's far face, which DFT holds as they are. r²SCAN+rVV10 in our DFT code (PAW, 480 eV, dipole correction) relaxed up to 6 Å on each side of the interface, and the same atoms of each slab alone, for up to three pairs of endings. The values are those of the pair with the highest work of separation less the cost of its two cuts, which is the potential's less what the bare slabs gain in DFT. Band edges are those of the unstrained bulk crystals in HSE06, plus any spin–orbit shift, lined up by the atoms' potentials in each slab's middle, and followed to the interface along any field there. The spin–orbit shifts of GeTe are HSE06's own, on that build. They're how far the whole zone's edges move, against the mean potential, when the coupling is turned on.", "check_against_measurements": {"summary": "The valence offsets were compared with published measurements on 103 pairs, whatever face was measured, and the conduction offsets on 40, many of them derived from measured gaps. They were 0.91 and 0.93 eV off (root mean square). Half of the valence offsets were within 0.38 eV, but 19 missed by over 1 eV, and the worst by 3.9 eV. Sorted afterwards, those with a face that is said to be made neutral by a partly filled plane, or with a warning of a field, did no better than predicting no change, and those with a gap of over 6 eV were about 1.2 eV off. The work and the dipole are unchecked. About a fifth of the library was added after this comparison: most of its magnets, ordered alloys and semimetals, every crystal of over 24 atoms, and those with Pr, Nd or a noble gas.", "properties": {"valence offset": {"bar": "missed, with a mean error in a change of 0.92 eV, against a bar of 0.35 and 1.76 for predicting no change", "least_change_taken_as_resolved": "0.95 eV"}, "conduction offset": {"bar": "missed, with a mean error in a change of 0.70 eV, against a bar of 0.35 and 1.42 for predicting no change", "least_change_taken_as_resolved": "0.95 eV"}}}, "known_limit": "Our DFT code often warns that a k-mesh, which is shifted off Γ, lacks the crystal's symmetry. For 107 bulk crystals with that warning, the HSE06 gaps were within 0.1 eV of VASP's. Its effect on the slabs is untested.", "warnings": ["Nothing tests how far the two crystals would react in time, or whether this interface could be grown. Other faces, endings or oxygen contents can give very different values."], "caution": "Some of these results are doubtful; see the notes after them.", "substrate": {"formula": "Si2CN4", "space_group": "Aea2", "lattice_lengths_A": [5.447, 13.937, 4.835], "face": "(100)", "cells_in_the_ending": 1, "outer_planes_before_relaxing": "SiN, CN₂ at 0.7 Å, SiN at 1.3 Å, SiN at 2.8 Å", "on_the_relaxed_bare_face": "each element's outermost atom lies at a depth of 0.0 Å for N, 0.4 Å for C and 0.5 Å for Si", "hse06_gap_eV": 5.76, "r2scan_rvv10_gap_without_spin_orbit_coupling_eV": 4.9, "spin_orbit_coupling_included": false, "bare_ionisation_energy_eV": 7.68, "bare_electron_affinity_eV": 1.92}, "film": {"formula": "GeTe", "space_group": "R3m", "lattice_lengths_A": [4.177, 4.177, 10.751], "face": "(11-20)", "cells_in_the_ending": 1, "outer_planes_before_relaxing": "GeTe, GeTe at 2.1 Å", "on_the_relaxed_bare_face": "each element's outermost atom lies at a depth of 0.0 Å for Te and 0.3 Å for Ge", "note": "The lattice lengths are the unstrained crystal's, and the bare levels the strained film's.", "hse06_gap_eV": 0.6, "r2scan_rvv10_gap_without_spin_orbit_coupling_eV": 0.55, "spin_orbit_coupling_included": true, "bare_ionisation_energy_eV": 4.62, "bare_electron_affinity_eV": 4.02}, "fit": "4 cells of GeTe(11-20) on 3 of Si₂CN₄(100), with [1-102] along [011], in 101.1 Å² and 235 atoms; the film is strained by +0.3% and −2.8% in the plane and +0.9% along its normal", "values": {"valence_offset_eV": 2.22, "conduction_offset_eV": -2.95, "work_of_separation_J_per_m2": 0.64, "shortest_distance_across_A": 1.92, "interface_dipole_eV": -0.85, "alignment": "straddling (type I), with the lower conduction edge in GeTe and the higher valence edge in GeTe"}, "standard_errors": {}, "definitions": {"valence_offset_eV": "The film's valence edge less the substrate's.", "conduction_offset_eV": "The film's conduction edge less the substrate's.", "work_of_separation_J_per_m2": "The energy to part the interface into two relaxed slabs, with the film still strained.", "shortest_distance_across_A": "The shortest distance between an atom of the substrate and one of the film.", "interface_dipole_eV": "How far joining raises the film's levels against the substrate's, from where a common vacuum level puts them."}, "search": ["the learned potential PET-MAD, with D3's dispersion, relaxed 32 placings, and has a work of separation of 0.72 J/m² for this one", "Si₂CN₄ ends, before relaxing and in one cell of its face, in SiN, CN₂ at 0.7 Å, SiN at 1.3 Å, SiN at 2.8 Å", "GeTe ends, before relaxing and in one cell of its face, in GeTe, GeTe at 2.1 Å"], "other_endings": [], "bonding": "shortest distance across 1.92 Å (Ge–N, the film's atom first); contacts within 1.17 times their covalent radii and 0.7 Å of both atoms' shortest: Ge–N 2.0 per nm² at 1.92 Å, Ge–Si 1.0 per nm² at 2.49 Å, Te–Si 2.0 per nm² at 2.57–2.59 Å", "structure": {"cell_A": [[-2.418, 6.968, 0.0], [-12.088, -6.968, 0.0], [0.0, 0.0, 53.76]], "symbols": "N Si N C N Si N N Si N C N Si N N Si N C N Si N N Si N C N Si N N Si N C N Si N N Si N C N Si N N Si N C N Si N N Si N C N Si N N Si N C N Si N N Si N C N Si N N Si N C N Si N N Si N C N Si N N Si N C N Si N N Si N C N Si N N Si N C N Si N N Si N C N Si N N Si N C N Si N N Si N C N Si N N Si N C N Si N N Si N C N Si N N Si N C N Si N Ge Te Ge Te Ge Te Ge Te Ge Te Ge Te Ge Te Ge Te Ge Te Ge Te Ge Te Ge Te Ge Te Ge Te Ge Te Ge Te Ge Te Ge Te Ge Te Ge Te Ge Te Ge Te Ge Te Ge Te Ge Te Ge Te Ge Te Ge Te Ge Te Ge Te Ge Te Ge Te Ge Te Ge Te Ge Te Ge Te Ge Te Ge Te Ge Te Ge Te Ge Te Ge Te Ge Te Ge Te", "substrate_atoms": 147, "positions_from_the_learned_potential_A": [[-5.57, 2.68, 6.53], [-7.06, 2.33, 7.02], [-7.78, 0.84, 6.96], [-7.54, -0.37, 6.99], [-4.99, 5.42, 7.02], [-4.86, 3.79, 7.55], [-8.01, 3.5, 7.82], [-5.57, 3.74, 9.16], [-7.25, 4.1, 9.28], [-5.11, -1.2, 9.46], [-5.05, -0.04, 9.76], [-5.06, 1.13, 10.05], [-4.83, 2.79, 10.39], [-8.0, 3.19, 10.55], [-5.57, 3.17, 11.9], [-7.25, 2.82, 12.06], [-7.53, 1.2, 12.44], [-7.5, -0.0, 12.58], [-2.69, -1.2, 12.72], [-4.83, 4.15, 13.11], [-5.57, -3.17, 13.26], [-5.57, 3.8, 14.62], [-7.25, 4.15, 14.78], [-5.11, -1.2, 15.16], [-5.08, -0.0, 15.3], [-5.11, 1.2, 15.45], [-4.83, 2.82, 15.83], [-7.99, 3.17, 15.98], [-5.57, 3.17, 17.35], [-7.25, 2.82, 17.5], [-7.53, 1.2, 17.89], [-7.5, -0.0, 18.03], [-2.69, -1.2, 18.17], [-4.83, 4.15, 18.55], [-5.57, -3.17, 18.71], [-5.57, 3.8, 20.08], [-4.81, -2.77, 20.19], [-4.97, -1.12, 20.48], [-5.09, 0.04, 20.73], [-5.27, 1.2, 20.99], [-4.87, 2.8, 21.29], [-8.0, 3.31, 21.46], [-5.58, 3.22, 22.83], [-7.29, 3.01, 23.0], [-7.57, 1.36, 23.36], [-7.37, 0.23, 23.01], [-2.57, -1.32, 23.89], [-4.68, 3.99, 24.06], [-5.67, -2.95, 24.13], [-12.82, -4.29, 6.53], [-2.22, 2.33, 7.02], [-2.95, 0.84, 6.96], [-2.7, -0.37, 6.99], [-12.24, -1.54, 7.02], [-12.11, -3.18, 7.55], [-3.17, 3.5, 7.82], [-12.83, -3.23, 9.16], [-2.42, 4.1, 9.28], [-2.69, 5.76, 9.46], [-0.22, -0.04, 9.76], [-12.32, -5.84, 10.05], [-12.08, -4.18, 10.39], [-3.16, 3.19, 10.55], [-12.82, -3.8, 11.9], [-2.41, 2.82, 12.06], [-2.69, 1.2, 12.44], [-2.66, 0.0, 12.58], [-12.36, -1.2, 12.72], [-12.08, -2.82, 13.11], [-3.15, 3.8, 13.26], [-12.82, -3.17, 14.62], [-2.41, 4.15, 14.78], [-2.69, 5.77, 15.16], [-0.24, -0.0, 15.3], [-12.36, -5.77, 15.45], [-12.08, -4.15, 15.83], [-3.15, 3.17, 15.98], [-12.82, -3.8, 17.35], [-2.41, 2.82, 17.5], [-2.69, 1.2, 17.89], [-2.66, 0.0, 18.03], [-12.36, -1.2, 18.17], [-12.08, -2.82, 18.55], [-3.15, 3.8, 18.71], [-12.83, -3.2, 20.07], [-2.42, 4.11, 20.23], [-2.7, 5.71, 20.72], [-0.16, -0.06, 20.74], [-12.19, -5.83, 20.79], [-12.03, -4.2, 21.21], [-3.17, 3.07, 21.4], [-12.81, -3.93, 22.74], [-2.37, 2.63, 22.85], [-2.59, 0.95, 23.08], [-2.56, -0.19, 23.46], [-12.13, -1.24, 23.24], [-12.07, -2.82, 23.84], [-3.03, 3.55, 24.15], [-7.99, -4.29, 6.53], [-9.48, -4.64, 7.02], [-12.62, 0.84, 6.96], [-12.38, -0.37, 6.99], [-7.4, -1.54, 7.02], [-7.27, -3.18, 7.55], [-10.42, -3.47, 7.82], [-7.99, -3.23, 9.16], [-9.67, -2.87, 9.28], [-9.94, -1.2, 9.46], [-9.89, -0.04, 9.76], [-9.9, 1.13, 10.05], [-9.67, 2.79, 10.39], [-10.42, -3.78, 10.55], [-7.99, -3.8, 11.9], [-9.66, -4.15, 12.06], [-12.36, 1.2, 12.44], [-12.33, -0.0, 12.58], [-7.53, -1.2, 12.72], [-7.25, -2.82, 13.11], [-10.41, -3.17, 13.26], [-7.99, -3.17, 14.62], [-9.66, -2.82, 14.78], [-9.94, -1.2, 15.16], [-9.91, 0.0, 15.3], [-9.94, 1.2, 15.45], [-7.25, -4.15, 15.83], [-10.41, -3.8, 15.98], [-7.99, -3.8, 17.35], [-9.66, -4.15, 17.5], [-12.36, 1.2, 17.89], [-12.33, -0.0, 18.03], [-7.53, -1.2, 18.17], [-7.25, -2.82, 18.55], [-10.41, -3.17, 18.71], [-8.0, -3.16, 20.07], [-9.66, -2.76, 20.21], [-9.92, -1.12, 20.55], [-9.86, 0.06, 20.78], [-9.87, 1.23, 21.04], [-7.24, -4.08, 21.3], [-10.4, -3.72, 21.45], [-8.01, -3.63, 22.82], [-9.64, -4.12, 22.96], [-12.16, 1.17, 23.22], [-12.13, -0.03, 23.24], [-7.21, -0.94, 22.68], [-7.22, -2.35, 23.66], [-10.48, -3.33, 24.24], [-2.77, 0.89, 46.95], [-5.4, 2.81, 47.23], [-4.11, 4.39, 45.34], [-1.74, 2.82, 45.12], [-2.85, 0.75, 42.86], [-5.39, 2.76, 42.94], [-4.21, 4.22, 40.88], [-1.76, 2.77, 40.88], [-3.0, 0.74, 38.77], [-5.38, 2.77, 38.77], [-4.21, 4.22, 36.67], [-1.76, 2.77, 36.66], [-3.0, 0.74, 34.56], [-5.38, 2.77, 34.56], [-4.21, 4.22, 32.45], [-1.76, 2.77, 32.45], [-2.97, 0.79, 30.39], [-5.43, 2.76, 30.23], [-4.25, 4.51, 28.13], [-1.9, 2.82, 27.79], [-3.32, 1.0, 26.28], [-5.51, 2.88, 26.2], [-5.18, -2.59, 46.95], [-7.82, -0.67, 47.23], [-6.53, 0.91, 45.34], [-4.16, -0.67, 45.12], [-5.26, -2.73, 42.86], [-7.81, -0.72, 42.94], [-6.63, 0.74, 40.88], [-4.17, -0.72, 40.88], [-5.42, -2.75, 38.77], [-7.8, -0.72, 38.77], [-6.63, 0.74, 36.67], [-4.17, -0.72, 36.66], [-5.42, -2.75, 34.56], [-7.8, -0.72, 34.56], [-6.63, 0.74, 32.45], [-4.17, -0.72, 32.45], [-5.39, -2.73, 30.43], [-7.85, -0.72, 30.35], [-6.66, 0.81, 28.42], [-4.16, -0.6, 28.3], [-5.44, -2.48, 25.98], [-8.02, -1.16, 25.82], [-12.44, -2.59, 46.95], [-2.98, 6.3, 47.23], [-11.36, -6.06, 45.34], [-11.42, -0.67, 45.12], [-12.52, -2.73, 42.86], [-2.97, 6.25, 42.94], [-11.46, -6.23, 40.88], [-11.43, -0.72, 40.88], [-12.67, -2.75, 38.77], [-2.97, 6.25, 38.77], [-11.46, -6.23, 36.67], [-11.43, -0.72, 36.66], [-12.67, -2.75, 34.56], [-2.97, 6.25, 34.56], [-11.46, -6.23, 32.45], [-11.43, -0.72, 32.45], [-12.5, -2.66, 30.54], [-2.99, 6.26, 30.33], [-11.38, -6.28, 28.3], [-11.41, -0.67, 28.12], [-1.79, 4.19, 25.46], [-2.91, 6.43, 26.17], [-10.02, 0.89, 46.95], [-10.24, -4.15, 47.23], [-8.95, -2.58, 45.34], [-9.0, 2.82, 45.12], [-10.1, 0.75, 42.86], [-10.23, -4.21, 42.94], [-9.05, -2.75, 40.88], [-9.01, 2.77, 40.88], [-10.26, 0.74, 38.77], [-10.22, -4.2, 38.77], [-9.05, -2.75, 36.67], [-9.01, 2.77, 36.66], [-10.26, 0.74, 34.56], [-10.22, -4.2, 34.56], [-9.05, -2.75, 32.45], [-9.01, 2.77, 32.45], [-10.25, 0.79, 30.25], [-10.23, -4.22, 30.44], [-9.03, -2.68, 27.93], [-9.1, 2.7, 28.0], [-10.49, 1.11, 26.16], [-10.44, -4.27, 26.17]], "relaxed_positions_A": [[-5.57, 2.68, 6.53], [-7.06, 2.33, 7.02], [-7.78, 0.84, 6.96], [-7.54, -0.37, 6.99], [-4.99, 5.42, 7.02], [-4.86, 3.79, 7.55], [-8.01, 3.5, 7.82], [-5.57, 3.74, 9.16], [-7.25, 4.1, 9.28], [-5.11, -1.2, 9.46], [-5.05, -0.04, 9.76], [-5.06, 1.13, 10.05], [-4.83, 2.79, 10.39], [-8.0, 3.19, 10.55], [-5.57, 3.17, 11.9], [-7.25, 2.82, 12.06], [-7.53, 1.2, 12.44], [-7.5, 0.0, 12.58], [-2.69, -1.2, 12.72], [-4.83, 4.15, 13.11], [-5.57, -3.17, 13.26], [-5.57, 3.8, 14.62], [-7.25, 4.15, 14.78], [-5.11, -1.2, 15.16], [-5.08, 0.0, 15.3], [-5.11, 1.2, 15.45], [-4.83, 2.82, 15.83], [-7.99, 3.17, 15.98], [-5.57, 3.17, 17.35], [-7.25, 2.82, 17.5], [-7.53, 1.2, 17.89], [-7.5, 0.0, 18.03], [-2.69, -1.2, 18.17], [-4.83, 4.15, 18.55], [-5.57, -3.17, 18.71], [-5.58, 3.8, 20.08], [-4.82, -2.76, 20.21], [-4.98, -1.1, 20.46], [-5.1, 0.06, 20.75], [-5.27, 1.21, 21.05], [-4.87, 2.83, 21.32], [-8.01, 3.34, 21.49], [-5.58, 3.27, 22.86], [-7.29, 3.05, 23.04], [-7.61, 1.41, 23.43], [-7.37, 0.28, 23.1], [-2.53, -1.28, 23.97], [-4.67, 4.02, 24.11], [-5.67, -2.91, 24.19], [-12.82, -4.29, 6.53], [-2.22, 2.33, 7.02], [-2.95, 0.84, 6.96], [-2.7, -0.37, 6.99], [-12.24, -1.54, 7.02], [-12.11, -3.18, 7.55], [-3.17, 3.5, 7.82], [-12.83, -3.23, 9.16], [-2.42, 4.1, 9.28], [-2.69, 5.76, 9.46], [-0.22, -0.04, 9.76], [-12.32, -5.84, 10.05], [-12.08, -4.18, 10.39], [-3.16, 3.19, 10.55], [-12.82, -3.8, 11.9], [-2.41, 2.82, 12.06], [-2.69, 1.2, 12.44], [-2.66, 0.0, 12.58], [-12.36, -1.2, 12.72], [-12.08, -2.82, 13.11], [-3.15, 3.8, 13.26], [-12.82, -3.17, 14.62], [-2.41, 4.15, 14.78], [-2.69, 5.77, 15.16], [-0.24, 0.0, 15.3], [-12.36, -5.77, 15.45], [-12.08, -4.15, 15.83], [-3.15, 3.17, 15.98], [-12.82, -3.8, 17.35], [-2.41, 2.82, 17.5], [-2.69, 1.2, 17.89], [-2.66, 0.0, 18.03], [-12.36, -1.2, 18.17], [-12.08, -2.82, 18.55], [-3.15, 3.8, 18.71], [-12.84, -3.2, 20.06], [-2.42, 4.12, 20.24], [-2.74, 5.73, 20.67], [-0.22, -0.04, 20.76], [-12.26, -5.81, 20.85], [-12.03, -4.18, 21.23], [-3.17, 3.09, 21.43], [-12.81, -3.81, 22.73], [-2.35, 2.68, 22.88], [-2.53, 0.99, 23.15], [-2.51, -0.15, 23.54], [-12.56, -1.01, 23.24], [-12.06, -2.57, 23.73], [-3.02, 3.57, 24.19], [-7.99, -4.29, 6.53], [-9.48, -4.64, 7.02], [-12.62, 0.84, 6.96], [-12.38, -0.37, 6.99], [-7.4, -1.54, 7.02], [-7.27, -3.18, 7.55], [-10.42, -3.47, 7.82], [-7.99, -3.23, 9.16], [-9.67, -2.87, 9.28], [-9.94, -1.2, 9.46], [-9.89, -0.04, 9.76], [-9.9, 1.13, 10.05], [-9.67, 2.79, 10.39], [-10.42, -3.78, 10.55], [-7.99, -3.8, 11.9], [-9.66, -4.15, 12.06], [-12.36, 1.2, 12.44], [-12.33, 0.0, 12.58], [-7.53, -1.2, 12.72], [-7.25, -2.82, 13.11], [-10.41, -3.17, 13.26], [-7.99, -3.17, 14.62], [-9.66, -2.82, 14.78], [-9.94, -1.2, 15.16], [-9.91, 0.0, 15.3], [-9.94, 1.2, 15.45], [-7.25, -4.15, 15.83], [-10.41, -3.8, 15.98], [-7.99, -3.8, 17.35], [-9.66, -4.15, 17.5], [-12.36, 1.2, 17.89], [-12.33, 0.0, 18.03], [-7.53, -1.2, 18.17], [-7.25, -2.82, 18.55], [-10.41, -3.17, 18.71], [-7.99, -3.15, 20.07], [-9.66, -2.76, 20.21], [-9.92, -1.11, 20.54], [-9.87, 0.06, 20.81], [-9.88, 1.24, 21.08], [-7.26, -4.06, 21.34], [-10.38, -3.77, 21.38], [-8.03, -3.56, 22.83], [-9.73, -3.89, 23.0], [-12.3, 1.4, 23.39], [-12.4, 0.2, 23.31], [-7.18, -0.88, 22.8], [-7.23, -2.33, 23.72], [-10.47, -2.82, 24.02], [-2.73, 0.73, 47.1], [-5.37, 2.65, 47.38], [-4.08, 4.23, 45.49], [-1.71, 2.65, 45.27], [-2.81, 0.59, 43.01], [-5.36, 2.6, 43.1], [-4.18, 4.06, 41.03], [-1.72, 2.6, 41.03], [-2.97, 0.57, 38.93], [-5.35, 2.6, 38.92], [-4.18, 4.06, 36.82], [-1.72, 2.6, 36.82], [-2.97, 0.57, 34.71], [-5.35, 2.6, 34.71], [-4.18, 4.06, 32.6], [-1.72, 2.6, 32.6], [-2.91, 0.59, 30.6], [-5.4, 2.62, 30.41], [-4.16, 4.47, 28.22], [-1.8, 2.77, 27.83], [-3.28, 0.94, 26.44], [-5.49, 2.9, 26.27], [-5.15, -2.75, 47.1], [-7.79, -0.83, 47.38], [-6.5, 0.74, 45.49], [-4.13, -0.83, 45.27], [-5.23, -2.9, 43.01], [-7.78, -0.89, 43.1], [-6.6, 0.57, 41.03], [-4.14, -0.88, 41.03], [-5.39, -2.91, 38.93], [-7.77, -0.88, 38.92], [-6.6, 0.57, 36.82], [-4.14, -0.88, 36.82], [-5.39, -2.91, 34.71], [-7.77, -0.88, 34.71], [-6.6, 0.57, 32.6], [-4.14, -0.88, 32.6], [-5.4, -2.9, 30.54], [-7.79, -0.85, 30.5], [-6.63, 0.75, 28.61], [-4.13, -0.7, 28.46], [-5.46, -2.48, 26.05], [-8.06, -1.31, 25.95], [-12.4, -2.75, 47.1], [-2.95, 6.13, 47.38], [-11.33, -6.23, 45.49], [-11.38, -0.83, 45.27], [-12.48, -2.9, 43.01], [-2.94, 6.08, 43.1], [-11.43, -6.39, 41.03], [-11.39, -0.88, 41.03], [-12.64, -2.91, 38.93], [-2.93, 6.09, 38.92], [-11.43, -6.39, 36.82], [-11.39, -0.88, 36.82], [-12.64, -2.91, 34.71], [-2.93, 6.09, 34.71], [-11.43, -6.39, 32.6], [-11.39, -0.88, 32.6], [-12.53, -2.75, 30.72], [-2.98, 6.01, 30.63], [-11.27, -6.21, 28.41], [-11.39, -0.86, 28.38], [-1.74, 4.22, 25.47], [-2.94, 6.38, 26.39], [-9.99, 0.73, 47.1], [-10.21, -4.32, 47.38], [-8.91, -2.74, 45.49], [-8.96, 2.65, 45.27], [-10.07, 0.59, 43.01], [-10.19, -4.37, 43.1], [-9.01, -2.91, 41.03], [-8.98, 2.6, 41.03], [-10.22, 0.57, 38.93], [-10.19, -4.36, 38.92], [-9.01, -2.91, 36.82], [-8.98, 2.6, 36.82], [-10.22, 0.57, 34.71], [-10.19, -4.36, 34.71], [-9.01, -2.91, 32.6], [-8.98, 2.6, 32.6], [-10.23, 0.65, 30.45], [-10.21, -4.34, 30.59], [-9.03, -2.85, 28.15], [-8.95, 2.63, 28.26], [-10.44, 0.96, 26.52], [-10.3, -4.52, 26.5]], "largest_force_eV_per_A": 0.049}, "notes_on_the_results": {"warnings": ["The joined cell has rearranged, moving an atom of Ge in GeTe by 1.4 Å, and another search could end elsewhere.", "The crystals have begun to react or mix, and the values include that. These atoms have lost at least half of their shortest bonds to their own crystal, and are bonded to the other: 1 Ge of GeTe (from Te to N).", "The comparison with measurements had no search of the whole zone, and took every spin–orbit shift from r²SCAN, so it doesn't test how the edges of GeTe are found here."]}, "run_times": ["structure search with the learned potential PET-MAD and D3 (235 atoms): 653 s on 16 vCPUs (AMD EPYC).", "r²SCAN+rVV10 potentials and edges of a bulk crystal in our DFT code, 2 runs (2 to 14 atoms): 5 to 11 s each on 16 vCPUs (AMD EPYC).", "HSE06 band edges of a bulk crystal in our DFT code, 2 runs (2 to 14 atoms): 11 to 16 s each on 16 vCPUs (AMD EPYC).", "r²SCAN+rVV10 relaxation of a slab in our DFT code, 3 runs (88 to 235 atoms): 80 to 1,208 s each on 16 vCPUs (AMD EPYC).", "r²SCAN+rVV10 single point of a slab in our DFT code, 3 runs (88 to 235 atoms): 72 to 606 s each on 16 vCPUs (AMD EPYC, Intel Xeon).", "HSE06 band edges of Si₂CN₄, at listed points and over the zone, in our DFT code (14 atoms): 15 s on 16 vCPUs (Intel Xeon).", "HSE06 band edges of GeTe, at listed points and over the zone, in our DFT code (2 atoms): 11 s on 16 vCPUs (AMD EPYC).", "HSE06 band edges of GeTe over the zone, without and with spin–orbit coupling, each started from r²SCAN, in our DFT code (2 atoms): 110 s on 16 vCPUs (Intel Xeon)."]}